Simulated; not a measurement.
{"material": "I4₁md TaAs(101) on Pmn2₁ Cu₂MgSiS₄(110)", "family": "metals on semiconductors and insulators", "design": {"substrate": "Cu2MgSiS4", "film": "TaAs", "fit": 1}, "method": "One abrupt interface between two stoichiometric slabs in vacuum, at 0 K, with the film strained to the substrate. Indices are on the axes of each space group's standard setting. Each crystal was relaxed beforehand in r²SCAN+rVV10 in VASP. The learned potential PET-MAD ranked its faces and endings, and with D3 chose the arrangement, and but for magnetic metals and some other magnets set the film's thinning and inner displacements and each slab's far face, which DFT holds as they are. r²SCAN+rVV10 in our DFT code (PAW, 480 eV, dipole correction) relaxed up to 6 Å on each side of the interface, and the same atoms of each slab alone, for up to three pairs of endings. The values are those of the pair with the highest work of separation less the cost of its two cuts, which is the potential's less what the bare slabs gain in DFT. Band edges are those of the unstrained bulk crystals in HSE06, plus any spin–orbit shift from r²SCAN in VASP, lined up by the atoms' potentials in each slab's middle, and followed to the interface along any field there.", "check_against_measurements": {"summary": "The barriers were compared with published measurements on 249 pairs, whatever face was measured and with a pair's two barriers related by its measured gap, and were 0.45 eV off for electrons and 0.53 for holes (root mean square), with the largest misses on wide gaps. Their differences between two substrates under one metal beat predicting none, though for electrons only narrowly without the gaps of over 5 eV, but those between two metals on one substrate didn't: they were 0.44 eV off against 0.38, though 70% of those measured at 0.2 eV or more had the right sign. The works were compared with those of 62 pairs, mostly from liquid drops on ceramics or glass and then raised by 28% (the median by which the solid metals' calculated surface energies exceed their liquids' measured surface tensions), and were 0.76 J/m² too high on average, most of all on nitrides, SiC and diamond, and their differences were worse than predicting none (1.04 against 0.54 J/m²). The dipole is unchecked. Where two metals' barriers were calculated to differ by 0.65 eV or more, the measured difference was typically a third of that, so a ranking of metals is the calculation's, and may not hold in real contacts. The 25 electron barriers that were calculated at 0.6 eV or less, with 1.5 eV or more for holes, were 0.5 eV too low on average. About a fifth of the library was added after this comparison: most of its magnets, ordered alloys and semimetals, every crystal of over 24 atoms, and those with Pr, Nd or a noble gas. Eleven electron barriers with those metals, seven of them Cr's, were then 0.77 eV off, or 0.43 without Cr on BN, which was 2.2 eV too low. Three more were stopped unfinished.", "properties": {"electron barrier": {"bar": "missed, with an error in a change of substrate of 0.63 eV, against a bar of 0.40 and 1.31 for predicting no change", "least_change_taken_as_resolved": "0.65 eV"}, "hole barrier": {"bar": "missed, with an error in a change of substrate of 0.80 eV, against a bar of 0.40 and 1.71 for predicting no change", "least_change_taken_as_resolved": "0.8 eV"}}, "failed": {"a barrier's change between two metals on one substrate": "an error of 0.44 eV, against a bar of 0.40 and 0.38 for predicting no change", "work of separation": "an error in a change of 1.04 J/m², against a bar of 0.45 and 0.54 for predicting no change"}}, "known_limit": "Against measurements of liquid metals on crystals with a gap, this method's works of separation did worse than predicting no change. They are those of ideal, clean faces, and can be many times the measured ones, above all on diamond, SiC and nitrides.", "warnings": ["Nothing tests how far the two crystals would react in time, or whether this interface could be grown. Other faces, endings or oxygen contents can give very different values."], "caution": "Some of these results are doubtful; see the notes after them.", "substrate": {"formula": "Cu2MgSiS4", "space_group": "Pmn2_1", "lattice_lengths_A": [7.507, 6.385, 6.154], "face": "(110)", "cells_in_the_ending": 1, "outer_planes_before_relaxing": "MgS, CuS at 0.4 Å, CuS at 1.2 Å, SiS at 1.7 Å", "on_the_relaxed_bare_face": "each element's outermost atom lies at a depth of 0.0 Å for S, 0.8 Å for Mg, 0.9 Å for Cu and 1.6 Å for Si", "hse06_gap_eV": 3.11, "r2scan_rvv10_gap_without_spin_orbit_coupling_eV": 2.24, "spin_orbit_coupling_included": true, "bare_ionisation_energy_eV": 5.82, "bare_electron_affinity_eV": 2.71}, "film": {"formula": "TaAs", "space_group": "I4_1md", "lattice_lengths_A": [3.437, 3.437, 11.67], "face": "(101)", "cells_in_the_ending": 1, "outer_planes_before_relaxing": "As, Ta at 0.6 Å, Ta at 1.4 Å, As at 2.5 Å", "on_the_relaxed_bare_face": "each element's outermost atom lies at a depth of 0.0 Å for As and 0.8 Å for Ta", "note": "The lattice lengths are the unstrained crystal's, and the bare levels the strained film's.", "bare_work_function_eV": 4.66}, "fit": "6 cells of TaAs(101) on 2 of Cu₂MgSiS₄(110), with [1-1-1] along [001], in 121.3 Å² and 224 atoms; the film is strained by +0.4% and −3.7% in the plane and +1.3% along its normal", "values": {"electron_barrier_eV": 1.75, "hole_barrier_eV": 1.35, "work_of_separation_J_per_m2": 0.72, "shortest_distance_across_A": 2.29, "interface_dipole_eV": 0.2}, "standard_errors": {}, "definitions": {"electron_barrier_eV": "The substrate's conduction edge less the Fermi level.", "hole_barrier_eV": "The Fermi level less the substrate's valence edge.", "work_of_separation_J_per_m2": "The energy to part the interface into two relaxed slabs, with the film still strained.", "shortest_distance_across_A": "The shortest distance between an atom of the substrate and one of the film.", "interface_dipole_eV": "How far joining raises the film's levels against the substrate's, from where a common vacuum level puts them."}, "search": ["the learned potential PET-MAD, with D3's dispersion, relaxed 64 placings of 2 pairs of endings, and has a work of separation of 0.81 J/m² for this one", "Cu₂MgSiS₄ ends, before relaxing and in one cell of its face, in MgS, CuS at 0.4 Å, CuS at 1.2 Å, SiS at 1.7 Å", "TaAs ends, before relaxing and in one cell of its face, in As, Ta at 0.6 Å, Ta at 1.4 Å, As at 2.5 Å"], "other_endings": ["in the same DFT with TaAs ending in As, As at 0.8 Å, Ta at 1.4 Å, Ta at 2.2 Å, which ranks 0.44 J/m² behind: electron barrier 2.33 eV, hole barrier 0.77 eV, dipole +0.45 eV and work of separation 0.42 J/m², with a bare work function of 5.50 eV for TaAs and As–Cu nearest across (its joined cell's furthest atom, of Cu, moved 0.61 Å; less sure, for charge in r²SCAN's own bands)"], "bonding": "shortest distance across 2.29 Å (As–Cu, the film's atom first); contacts within 1.17 times their covalent radii and 0.7 Å of both atoms' shortest: As–Cu 2.5 per nm² at 2.29–2.42 Å, Ta–S 3.3 per nm² at 2.49–2.73 Å, As–Mg 1.6 per nm² at 2.57–2.70 Å, Ta–Cu 2.5 per nm² at 2.76–3.12 Å, Ta–Mg 1.6 per nm² at 2.94–3.19 Å", "structure": {"cell_A": [[6.154, 0.0, 0.0], [0.0, 19.71, 0.0], [0.0, 0.0, 46.08]], "symbols": "Mg S Cu S Cu S Si S S Si S Cu S Cu S Mg Mg S Cu S Cu S Si S S Si S Cu S Cu S Mg Mg S Cu S Cu S Si S S Si S Cu S Cu S Mg Mg S Cu S Cu S Si S S Si S Cu S Cu S Mg Mg S Cu S Cu S Si S S Si S Cu S Cu S Mg Mg S Cu S Cu S Si S S Si S Cu S Cu S Mg Mg S Cu S Cu S Si S S Si S Cu S Cu S Mg Mg S Cu S Cu S Si S S Si S Cu S Cu S Mg As Ta Ta As As Ta Ta As As Ta Ta As As Ta Ta As As Ta Ta As As Ta Ta As As Ta Ta As As Ta Ta As As Ta Ta As As Ta Ta As As Ta Ta As As Ta Ta As As Ta Ta As As Ta Ta As As Ta Ta As As Ta Ta As As Ta Ta As As Ta Ta As As Ta Ta As As Ta Ta As As Ta Ta As As Ta Ta As As Ta Ta As As Ta Ta As", "substrate_atoms": 128, "positions_from_the_learned_potential_A": [[5.86, 2.69, 7.47], [3.65, 2.24, 6.71], [2.94, 4.13, 7.65], [0.83, 4.79, 7.23], [5.84, 8.84, 8.51], [3.76, 8.83, 7.83], [3.1, 0.91, 8.29], [0.94, 0.84, 8.36], [4.08, 5.45, 9.03], [0.08, 5.38, 9.12], [0.88, 7.3, 9.54], [3.18, 7.52, 9.58], [3.84, 1.63, 10.21], [6.13, 1.81, 10.22], [0.67, 3.97, 10.65], [3.13, 3.94, 10.71], [0.04, 8.14, 11.67], [3.76, 8.08, 11.7], [3.07, 0.38, 12.01], [0.8, 0.58, 12.04], [6.15, 4.71, 12.72], [3.88, 4.77, 12.91], [3.12, 6.75, 13.24], [0.99, 6.68, 13.32], [4.06, 1.3, 13.86], [0.05, 1.23, 13.94], [0.8, 3.2, 14.27], [3.07, 3.27, 14.46], [3.88, 7.39, 15.14], [6.15, 7.59, 15.17], [0.69, 9.76, 15.49], [3.14, 9.7, 15.56], [0.06, 3.99, 16.48], [3.76, 3.93, 16.55], [3.07, 6.1, 16.87], [0.8, 6.3, 16.91], [6.15, 0.57, 17.58], [3.88, 0.64, 17.77], [3.12, 2.61, 18.11], [0.99, 2.54, 18.19], [4.06, 7.01, 18.72], [0.05, 6.94, 18.8], [0.8, 8.92, 19.14], [3.07, 8.98, 19.33], [3.88, 3.26, 20.0], [6.15, 3.46, 20.04], [0.66, 5.63, 20.41], [3.12, 5.57, 20.43], [0.1, 9.68, 21.37], [3.81, 9.64, 21.34], [2.85, 1.97, 21.7], [0.52, 2.25, 21.95], [6.07, 6.31, 22.51], [3.8, 6.28, 22.65], [3.18, 8.28, 22.87], [1.03, 8.21, 23.1], [3.54, 3.08, 23.59], [5.67, 2.92, 23.8], [0.32, 4.81, 24.51], [2.25, 4.24, 25.42], [4.0, 8.98, 24.65], [0.13, 9.45, 24.75], [0.03, 1.39, 25.15], [2.42, 0.94, 24.33], [5.86, 12.54, 7.47], [3.65, 12.09, 6.71], [2.94, 13.99, 7.65], [0.83, 14.64, 7.23], [5.84, 18.7, 8.51], [3.76, 18.69, 7.83], [3.1, 10.76, 8.29], [0.94, 10.69, 8.36], [4.08, 15.31, 9.03], [0.08, 15.23, 9.12], [0.88, 17.15, 9.54], [3.18, 17.38, 9.58], [3.84, 11.49, 10.21], [6.13, 11.66, 10.22], [0.67, 13.83, 10.65], [3.13, 13.79, 10.71], [0.04, 18.0, 11.67], [3.76, 17.94, 11.7], [3.07, 10.23, 12.01], [0.8, 10.43, 12.04], [6.15, 14.56, 12.72], [3.88, 14.63, 12.91], [3.12, 16.6, 13.24], [0.99, 16.53, 13.32], [4.06, 11.15, 13.86], [0.05, 11.08, 13.94], [0.8, 13.05, 14.27], [3.07, 13.12, 14.46], [3.88, 17.25, 15.14], [6.15, 17.45, 15.17], [0.69, 19.61, 15.49], [3.14, 19.55, 15.56], [0.06, 13.85, 16.48], [3.76, 13.79, 16.55], [3.07, 15.95, 16.87], [0.8, 16.15, 16.91], [6.15, 10.42, 17.58], [3.88, 10.49, 17.77], [3.12, 12.46, 18.11], [0.99, 12.39, 18.19], [4.06, 16.87, 18.72], [0.05, 16.8, 18.8], [0.8, 18.77, 19.14], [3.07, 18.84, 19.33], [3.88, 13.11, 20.0], [6.15, 13.31, 20.04], [0.7, 15.49, 20.35], [3.11, 15.36, 20.3], [0.05, 19.57, 21.38], [3.71, 19.52, 21.47], [3.29, 11.8, 21.79], [1.0, 11.98, 21.61], [0.21, 16.26, 22.45], [4.09, 16.14, 22.41], [3.24, 17.99, 22.93], [1.13, 18.24, 23.25], [4.49, 12.71, 23.54], [0.48, 12.79, 23.5], [1.09, 14.75, 23.9], [3.24, 14.5, 23.68], [4.19, 18.58, 24.73], [6.13, 17.77, 25.5], [1.47, 11.39, 24.81], [3.86, 11.32, 25.39], [4.17, 7.32, 39.37], [1.07, 10.08, 38.05], [4.33, 9.09, 37.39], [2.01, 8.0, 36.81], [5.02, 7.08, 35.89], [2.16, 9.75, 34.82], [5.18, 8.83, 34.0], [2.93, 7.72, 33.4], [5.95, 6.81, 32.6], [3.06, 9.47, 31.49], [6.11, 8.55, 30.66], [3.84, 7.42, 30.09], [1.74, 9.85, 29.27], [3.92, 9.11, 28.17], [0.93, 8.19, 27.48], [4.85, 7.1, 26.77], [3.14, 4.04, 39.37], [0.04, 6.8, 38.05], [3.31, 5.8, 37.39], [0.98, 4.71, 36.81], [4.0, 3.8, 35.89], [1.13, 6.46, 34.82], [4.16, 5.55, 34.0], [1.9, 4.43, 33.4], [4.93, 3.52, 32.6], [2.05, 6.19, 31.5], [5.1, 5.26, 30.71], [2.85, 4.18, 30.11], [0.73, 6.47, 29.3], [2.97, 5.9, 28.11], [0.14, 5.01, 27.19], [3.98, 3.86, 26.85], [2.12, 0.75, 39.37], [5.17, 3.51, 38.05], [2.28, 2.52, 37.39], [6.11, 1.43, 36.81], [2.97, 0.51, 35.89], [0.11, 3.18, 34.82], [3.13, 2.26, 34.0], [0.87, 1.15, 33.4], [3.9, 0.24, 32.6], [1.03, 2.91, 31.48], [4.1, 2.0, 30.66], [1.82, 0.89, 30.07], [5.91, 3.3, 29.22], [2.04, 2.71, 28.19], [5.17, 1.65, 27.37], [2.82, 0.67, 26.86], [1.09, 17.18, 39.37], [4.14, 0.23, 38.05], [1.25, 18.94, 37.39], [5.08, 17.85, 36.81], [1.95, 16.94, 35.89], [5.23, 19.6, 34.82], [2.11, 18.69, 34.0], [6.0, 17.57, 33.4], [2.88, 16.66, 32.6], [0.01, 19.34, 31.49], [3.04, 18.42, 30.67], [0.78, 17.32, 30.09], [4.87, 19.64, 29.25], [0.98, 19.03, 28.15], [4.05, 18.12, 27.3], [1.79, 16.99, 26.69], [0.06, 13.89, 39.37], [3.12, 16.65, 38.05], [0.23, 15.66, 37.39], [4.06, 14.57, 36.81], [0.92, 13.65, 35.89], [4.21, 16.32, 34.82], [1.08, 15.4, 34.0], [4.98, 14.29, 33.4], [1.85, 13.38, 32.6], [5.11, 16.06, 31.47], [1.99, 15.14, 30.67], [5.86, 14.03, 30.04], [3.78, 16.39, 29.23], [6.06, 15.87, 28.14], [2.82, 14.75, 27.46], [0.52, 13.83, 26.77], [5.19, 10.61, 39.37], [2.09, 13.37, 38.05], [5.36, 12.37, 37.39], [3.03, 11.28, 36.81], [6.05, 10.37, 35.89], [3.18, 13.03, 34.82], [0.05, 12.12, 34.0], [3.95, 11.0, 33.4], [0.83, 10.09, 32.6], [4.09, 12.76, 31.49], [0.92, 11.85, 30.7], [4.83, 10.71, 30.07], [2.73, 13.08, 29.32], [4.94, 12.48, 28.14], [1.77, 11.69, 27.4], [5.79, 10.33, 26.93]], "relaxed_positions_A": [[5.86, 2.69, 7.47], [3.65, 2.24, 6.71], [2.94, 4.13, 7.65], [0.83, 4.79, 7.23], [5.84, 8.84, 8.51], [3.76, 8.83, 7.83], [3.1, 0.91, 8.29], [0.94, 0.84, 8.36], [4.08, 5.45, 9.03], [0.08, 5.38, 9.12], [0.88, 7.3, 9.54], [3.18, 7.52, 9.58], [3.84, 1.63, 10.21], [6.13, 1.81, 10.22], [0.67, 3.97, 10.65], [3.13, 3.94, 10.71], [0.04, 8.14, 11.67], [3.76, 8.08, 11.7], [3.07, 0.38, 12.01], [0.8, 0.58, 12.04], [6.15, 4.71, 12.72], [3.88, 4.77, 12.91], [3.12, 6.75, 13.24], [0.99, 6.68, 13.32], [4.06, 1.3, 13.86], [0.05, 1.23, 13.94], [0.8, 3.2, 14.27], [3.07, 3.27, 14.46], [3.88, 7.39, 15.14], [6.15, 7.59, 15.17], [0.69, 9.76, 15.49], [3.14, 9.7, 15.56], [0.06, 3.99, 16.48], [3.76, 3.93, 16.55], [3.07, 6.1, 16.87], [0.8, 6.3, 16.91], [6.15, 0.57, 17.58], [3.88, 0.64, 17.77], [3.12, 2.61, 18.11], [0.99, 2.54, 18.19], [4.06, 7.01, 18.72], [0.05, 6.94, 18.8], [0.8, 8.92, 19.14], [3.07, 8.98, 19.33], [3.88, 3.26, 20.0], [6.15, 3.46, 20.04], [0.66, 5.64, 20.41], [3.12, 5.57, 20.45], [0.1, 9.68, 21.38], [3.8, 9.64, 21.34], [2.87, 2.0, 21.71], [0.54, 2.27, 21.95], [6.09, 6.28, 22.58], [3.82, 6.29, 22.65], [3.18, 8.28, 22.88], [1.03, 8.2, 23.1], [3.56, 3.11, 23.6], [5.69, 2.93, 23.8], [0.32, 4.83, 24.52], [2.24, 4.25, 25.45], [4.02, 9.01, 24.66], [0.13, 9.45, 24.75], [0.06, 1.4, 25.14], [2.48, 0.96, 24.36], [5.86, 12.54, 7.47], [3.65, 12.09, 6.71], [2.94, 13.99, 7.65], [0.83, 14.64, 7.23], [5.84, 18.7, 8.51], [3.76, 18.69, 7.83], [3.1, 10.76, 8.29], [0.94, 10.69, 8.36], [4.08, 15.31, 9.03], [0.08, 15.23, 9.12], [0.88, 17.15, 9.54], [3.18, 17.38, 9.58], [3.84, 11.49, 10.21], [6.13, 11.66, 10.22], [0.67, 13.83, 10.65], [3.13, 13.79, 10.71], [0.04, 18.0, 11.67], [3.76, 17.94, 11.7], [3.07, 10.23, 12.01], [0.8, 10.43, 12.04], [6.15, 14.56, 12.72], [3.88, 14.63, 12.91], [3.12, 16.6, 13.24], [0.99, 16.53, 13.32], [4.06, 11.15, 13.86], [0.05, 11.08, 13.94], [0.8, 13.05, 14.27], [3.07, 13.12, 14.46], [3.88, 17.25, 15.14], [6.15, 17.45, 15.17], [0.69, 19.61, 15.49], [3.14, 19.55, 15.56], [0.06, 13.85, 16.48], [3.76, 13.79, 16.55], [3.07, 15.95, 16.87], [0.8, 16.15, 16.91], [6.15, 10.42, 17.58], [3.88, 10.49, 17.77], [3.12, 12.46, 18.11], [0.99, 12.39, 18.19], [4.06, 16.87, 18.72], [0.05, 16.8, 18.8], [0.8, 18.77, 19.14], [3.07, 18.84, 19.33], [3.88, 13.11, 20.0], [6.15, 13.31, 20.04], [0.69, 15.49, 20.35], [3.1, 15.36, 20.31], [0.05, 19.58, 21.4], [3.71, 19.54, 21.46], [3.28, 11.8, 21.79], [0.99, 11.99, 21.61], [0.19, 16.27, 22.45], [4.08, 16.15, 22.4], [3.23, 18.0, 22.92], [1.12, 18.23, 23.24], [4.47, 12.72, 23.54], [0.47, 12.8, 23.5], [1.07, 14.76, 23.89], [3.22, 14.51, 23.67], [4.16, 18.61, 24.72], [6.1, 17.86, 25.58], [1.46, 11.39, 24.8], [3.85, 11.35, 25.41], [4.18, 7.31, 39.43], [1.08, 10.06, 38.1], [4.35, 9.07, 37.44], [2.02, 7.98, 36.86], [5.04, 7.06, 35.94], [2.17, 9.73, 34.87], [5.2, 8.82, 34.05], [2.94, 7.7, 33.45], [5.97, 6.79, 32.66], [3.06, 9.45, 31.52], [6.11, 8.53, 30.71], [3.85, 7.39, 30.14], [1.74, 9.83, 29.31], [3.94, 9.1, 28.24], [0.95, 8.21, 27.5], [4.86, 7.1, 26.86], [3.16, 4.02, 39.43], [0.06, 6.78, 38.1], [3.32, 5.78, 37.44], [1.0, 4.7, 36.86], [4.01, 3.78, 35.94], [1.15, 6.45, 34.87], [4.17, 5.53, 34.05], [1.91, 4.42, 33.45], [4.94, 3.51, 32.66], [2.05, 6.17, 31.54], [5.12, 5.24, 30.74], [2.87, 4.16, 30.15], [0.75, 6.46, 29.32], [2.99, 5.91, 28.15], [0.1, 5.0, 27.24], [3.94, 3.83, 26.92], [2.13, 0.74, 39.43], [5.19, 3.49, 38.1], [2.29, 2.5, 37.44], [6.12, 1.41, 36.86], [2.99, 0.49, 35.94], [0.12, 3.16, 34.87], [3.15, 2.25, 34.05], [0.89, 1.13, 33.45], [3.92, 0.22, 32.66], [1.03, 2.9, 31.51], [4.1, 1.98, 30.71], [1.83, 0.87, 30.12], [5.91, 3.26, 29.23], [2.04, 2.68, 28.24], [5.14, 1.59, 27.38], [2.79, 0.65, 26.89], [1.11, 17.16, 39.43], [4.16, 0.21, 38.1], [1.27, 18.92, 37.44], [5.1, 17.84, 36.86], [1.96, 16.92, 35.94], [5.25, 19.59, 34.87], [2.12, 18.67, 34.05], [6.02, 17.56, 33.45], [2.89, 16.65, 32.66], [0.01, 19.33, 31.52], [3.05, 18.4, 30.72], [0.79, 17.31, 30.14], [4.86, 19.63, 29.29], [0.96, 19.04, 28.19], [4.02, 18.1, 27.36], [1.75, 17.0, 26.77], [0.08, 13.88, 39.43], [3.13, 16.64, 38.1], [0.24, 15.64, 37.44], [4.07, 14.55, 36.86], [0.94, 13.63, 35.94], [4.22, 16.3, 34.87], [1.09, 15.39, 34.05], [4.99, 14.27, 33.45], [1.87, 13.36, 32.66], [5.12, 16.04, 31.51], [1.99, 15.13, 30.71], [5.88, 14.0, 30.1], [3.79, 16.37, 29.26], [6.06, 15.83, 28.21], [2.81, 14.75, 27.48], [0.49, 13.81, 26.82], [5.21, 10.59, 39.43], [2.11, 13.35, 38.1], [5.37, 12.35, 37.44], [3.05, 11.27, 36.86], [6.07, 10.35, 35.94], [3.2, 13.02, 34.87], [0.07, 12.1, 34.05], [3.97, 10.99, 33.45], [0.84, 10.08, 32.66], [4.1, 12.75, 31.52], [0.95, 11.83, 30.74], [4.85, 10.7, 30.11], [2.75, 13.07, 29.35], [4.95, 12.47, 28.18], [1.76, 11.68, 27.45], [5.79, 10.31, 26.97]], "largest_force_eV_per_A": 0.057}, "notes_on_the_results": {"warnings": ["TaAs has few states at its Fermi level, which its faces, strain or doping can therefore move, and it's calculated without spin–orbit coupling.", "The joined cell has rearranged, moving an atom of Cu in Cu₂MgSiS₄ by 1.6 Å, and another search could end elsewhere.", "The crystals have begun to react or mix, and the values include that. These atoms have lost at least half of their shortest bonds to their own crystal, and are bonded to the other: 1 S of Cu₂MgSiS₄ (from Cu to Ta)."]}, "run_times": ["structure search with the learned potential PET-MAD and D3 (224 atoms): 601 s on 16 vCPUs (AMD EPYC).", "r²SCAN+rVV10 potentials and edges of a bulk crystal in our DFT code (16 atoms): 19 s on 16 vCPUs (Intel Xeon).", "HSE06 band edges of a bulk crystal in our DFT code (16 atoms): 22 s on 16 vCPUs (Intel Xeon).", "r²SCAN+rVV10 relaxation of a slab in our DFT code, 5 runs (96 to 224 atoms): 124 to 4,516 s each on 16 vCPUs (Intel Xeon).", "r²SCAN+rVV10 single point of a slab in our DFT code, 2 runs (224 atoms): 588 to 649 s each on 60 vCPUs (AMD EPYC, Intel Xeon).", "r²SCAN+rVV10 single point of a slab in our DFT code, 3 runs (96 to 128 atoms): 98 to 439 s each on 16 vCPUs (Intel Xeon)."]}